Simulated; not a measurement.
{"formula": "Fr2LiGa3F12", "space_group": "R-3m", "property": "Bader charges", "method": {"name": "r²SCAN, with Bader's analysis of the density", "program": "our DFT code", "known_error": "In our tests on over 100 crystals, our DFT code's and VASP's mean charges of an element differed by 0.01 e in the median, and by about 0.3 e at most, in perchlorates, where our DFT code's match a calculation with all the electrons."}, "notes": ["A Bader charge is not an oxidation state: in a salt it's usually smaller, and in an alloy it also counts how the atoms share the space.", "Our own script averages the atoms' charges, and gives any maximum of the density on a bond between two like atoms of a non-metal or metalloid to those atoms.", "The values leave out spin–orbit coupling.", "The remaining notes are on the crystal's structure and ground state.", "Nearly all the compounds of Fr from which the hull is built are copies of like elements' compounds, so a missing competing phase is likelier than usual.", "The gap of a halide in r²SCAN is typically 25 to 35% too narrow, by our tests."], "structure": {"cell": {"a": 7.274, "c": 17.676}, "sites": [["Fr", "6c", 0, 0, 0.371], ["Li", "3a", 0, 0, 0], ["Ga", "9d", 0.5, 0, 0.5], ["F", "18h", 0.1273, 0.8727, 0.1868], ["F", "18h", 0.1332, 0.8668, 0.9337]], "relaxed_in": "r²SCAN", "starting_structure": "a guess, made by putting other elements into another crystal's structure, with its cell estimated from like compounds, by learned potentials and a fit to DFT's volumes"}, "values": {"mean_charges_e": {"Fr": 0.96, "Li": 0.93, "Ga": 2.21, "F": -0.79}, "mean_basin_volumes_Å3": {"Fr": 39.3, "Li": 3.0, "Ga": 6.5, "F": 14.1}}, "ground_state": {"method": "r²SCAN", "program": "our DFT code", "energy_above_hull_meV_per_atom": 0, "magnetic_order": "none"}, "run_times": {"this_property": ["Our DFT code, r²SCAN single point with Bader charges (18 atoms, 5×5×5 k-mesh): 65 s on 4 vCPUs (Intel Xeon)."]}}